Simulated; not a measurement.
{"kind": "a ferroelectric domain wall in a random alloy", "material": "Al₀.₇₅₀La₀.₂₅₀N", "phase": "wurtzite (P6₃mc), whose non-polar parent has flat hexagonal layers. That phase is assumed, and needn't be the stable one, nor switch in practice", "condition": "on its own relaxed lattice", "wall": "180° wall on (10-10), the zigzag inversion boundary IDB*", "method": "Plane-wave PAW DFT at 0 K, with no applied field and no zero-point energy, in the DFT code, whose builds are named with the runs below. The main method is r²SCAN+rVV10, on whose forces the structures were relaxed. The periodic cell has 216 sites and two walls, and is 26 Å long. The learned potential PET-MAD proposed some starts and steps.", "no_result": "On relaxing in r²SCAN+rVV10, even a single domain didn't stay polar throughout. In its two polarities, 0 and 1 of its 54 rows went nearly halfway to reversing, or further.", "run_times": ["r²SCAN+rVV10 relaxation of the unit cell, with starts or steps proposed by the learned potential PET-MAD, and its Berry phases (4 atoms): 26 s on 8 vCPUs (AMD EPYC).", "r²SCAN+rVV10 relaxations and elastic bands of a clean wall in the DFT code, with starts or steps proposed by the learned potential PET-MAD (36 atoms): 259 s on 8 vCPUs (AMD EPYC).", "r²SCAN+rVV10 single points, with a search for lower electronic states (36 atoms): 39 s on 8 vCPUs (AMD EPYC).", "r²SCAN+rVV10 relaxations of the alloy's two single domains, in the DFT code, with starts or steps proposed by the learned potential PET-MAD (216 atoms): 838 s on 16 vCPUs (AMD EPYC)."]}